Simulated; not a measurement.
{"formula": "AgIn3", "space_group": "Pm-3m", "property": "Bader charges", "method": {"name": "r²SCAN, with Bader's analysis of the density", "program": "our DFT code", "known_error": "In our tests on over 100 crystals, our DFT code's and VASP's mean charges of an element differed by 0.01 e in the median, and by about 0.3 e at most, in perchlorates, where our DFT code's match a calculation with all the electrons."}, "notes": ["Sites are numbered by element in the order of the structure's list, and are given only where an element's atoms differ by 0.05 e or more.", "A Bader charge is not an oxidation state: in a salt it's usually smaller, and in an alloy it also counts how the atoms share the space.", "Our own script averages the atoms' charges, and gives any maximum of the density on a bond between two like atoms of a non-metal or metalloid to those atoms.", "Electrons between the atoms, as in an electride, count as an atom's unless the density has a maximum there."], "values": {"mean_charges_e": {"Ag": -0.56, "In": 0.19}, "charges_of_unlike_sites_e": {"In1": -0.2, "In2": 0.23}, "mean_basin_volumes_Å3": {"Ag": 22.8, "In": 26.1}}, "structure": {"cell": {"a": 6.718}, "sites": [["Ag", "3c", 0, 0.5, 0.5], ["In", "1a", 0, 0, 0], ["In", "8g", 0.2587, 0.2587, 0.2587]], "relaxed_in": "r²SCAN", "starting_structure": "a guess, made by putting other elements into another crystal's structure, and relaxing or resizing it with learned potentials"}, "ground_state": {"method": "r²SCAN", "program": "our DFT code", "energy_above_hull_meV_per_atom": 7, "magnetic_order": "none"}, "run_times": {"this_property": ["Our DFT code, r²SCAN single point with Bader charges (12 atoms, 500 k-points): 25 s on 4 vCPUs (AMD EPYC)."]}}